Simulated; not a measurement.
{"series": "Paramagnetic pairs with Zn on a site of Al in wurtzite AlN, at the charge +1", "what_changes": "its partner (a small v is a vacancy)", "about": "These values are gathered from the members' own records, and the series may have further members that aren't given here. A pair of members is compared in the methods that have both. The methods disagree on it if two put it in opposite orders, each by more than any stated margin, and it's otherwise too close to tell if one is within that margin. Signs are counted likewise. A percentage is null where the mean size is within the margin. Agreement between methods doesn't show that they're right.", "quantities": [{"quantity": "the principal hyperfine coupling of ²⁷Al, for the shell and along the axis where it's largest in HSE06, in MHz", "methods_and_checks": ["These are calculated by DFT in VASP, in HSE06, a dielectric-dependent PBE0, r²SCAN and PBEsol, all at HSE06's static structure, with no spin–orbit coupling. Even in the hybrids, a small isotropic part can be off by tens of per cent or more for that reason, as each record's tests on radicals show. Each cell has one k-point. For the same spin density a coupling goes as 1/S. Against measured couplings, HSE06's median error in size was 7% for nuclei other than transition-metal guests' own, which passed our check, and 39% for those, which missed it: d³ and d⁵ ions were too small, and the d⁷ and d⁸ ions of Co, Ni and Cu too large."], "members": [{"member": "Be_Al, S = 3/2", "note": "another state is close; perhaps not the lowest state", "HSE06": -9.56, "DD-PBE0": -9.5, "r²SCAN": -9.5, "PBEsol": -7.63}, {"member": "Ca_Al, S = 3/2", "note": "another state is close", "HSE06": -9.75, "DD-PBE0": -9.69, "r²SCAN": -8.87, "PBEsol": -5.94}, {"member": "Ga_Al, S = 1", "note": "In PBEsol this coupling differs between the one k-point and a mesh by 10% of the larger.", "HSE06": -13.3, "DD-PBE0": -13.2, "r²SCAN": -11.9, "PBEsol": -8.9}, {"member": "Ge_Al, S = 1/2", "HSE06": -26.5, "DD-PBE0": -26.3, "r²SCAN": -23.3, "PBEsol": -16.2}, {"member": "H_i, S = 1/2", "HSE06": -24.2, "DD-PBE0": -23.9, "r²SCAN": -20.0, "PBEsol": -13.5}, {"member": "Hf_Al, S = 1/2", "HSE06": -26.1, "DD-PBE0": -25.9, "r²SCAN": -23.2, "PBEsol": -16.4}, {"member": "Mg_Al, S = 3/2", "note": "another state is close", "HSE06": -9.03, "DD-PBE0": -8.96, "r²SCAN": -7.79, "PBEsol": -5.12}, {"member": "O_N, S = 1/2", "note": "In PBEsol this coupling differs between the one k-point and a mesh by 11% of the larger.", "HSE06": -23.9, "DD-PBE0": -23.6, "r²SCAN": -19.0, "PBEsol": -12.1}, {"member": "S_N, S = 1/2", "HSE06": -26.3, "DD-PBE0": -26.0, "r²SCAN": -21.8, "PBEsol": -14.9}, {"member": "Si_Al, S = 1/2", "HSE06": -27.3, "DD-PBE0": -27.1, "r²SCAN": -24.2, "PBEsol": -16.9}, {"member": "Ti_Al, S = 1/2", "HSE06": -26.3, "DD-PBE0": -26.0, "r²SCAN": -23.0, "PBEsol": -15.9}, {"member": "Y_Al, S = 1", "HSE06": -13.3, "DD-PBE0": -13.2, "r²SCAN": -11.7, "PBEsol": -8.52}, {"member": "Zn_Al, S = 3/2", "HSE06": -16.8, "DD-PBE0": -16.6, "r²SCAN": -14.5, "PBEsol": -10.4}, {"member": "Zr_Al, S = 1/2", "note": "a small coupling of Zr is rough", "HSE06": -25.8, "DD-PBE0": -25.5, "r²SCAN": -22.8, "PBEsol": -16.1}, {"member": "v_N, S = 1/2", "HSE06": 99.2, "DD-PBE0": 98.3, "r²SCAN": 112.0, "PBEsol": 108.0}], "agreement": {"margin": 1.0, "all methods": {"on_each_member's_sign": {"agree": 15, "disagree": 0}, "on_each_pair's_order": {"agree": 84, "disagree": 0, "too_close_to_tell": 21}}, "DD-PBE0 against HSE06": {"on_each_member's_sign": {"agree": 15, "disagree": 0}, "on_each_pair's_order": {"agree": 87, "disagree": 0, "too_close_to_tell": 18}, "mean_difference": 0.119, "mean_absolute_difference_as_percent_of_the_mean_size": 1.0, "mean_absolute_difference_in_changes_between_members_as_percent_of_their_mean_size": 1.1}, "r²SCAN against HSE06": {"on_each_member's_sign": {"agree": 15, "disagree": 0}, "on_each_pair's_order": {"agree": 86, "disagree": 0, "too_close_to_tell": 19}, "mean_difference": 3.29, "mean_absolute_difference_as_percent_of_the_mean_size": 13.1, "mean_absolute_difference_in_changes_between_members_as_percent_of_their_mean_size": 12.2}, "PBEsol against HSE06": {"on_each_member's_sign": {"agree": 15, "disagree": 0}, "on_each_pair's_order": {"agree": 84, "disagree": 0, "too_close_to_tell": 21}, "mean_difference": 7.9, "mean_absolute_difference_as_percent_of_the_mean_size": 31.4, "mean_absolute_difference_in_changes_between_members_as_percent_of_their_mean_size": 16.4}}}, {"quantity": "the principal hyperfine coupling of ¹⁴N, for the shell and along the axis where it's largest in HSE06, in MHz", "methods_and_checks": ["These are calculated by DFT in VASP, in HSE06, a dielectric-dependent PBE0, r²SCAN and PBEsol, all at HSE06's static structure, with no spin–orbit coupling. Even in the hybrids, a small isotropic part can be off by tens of per cent or more for that reason, as each record's tests on radicals show. Each cell has one k-point. For the same spin density a coupling goes as 1/S. Against measured couplings, HSE06's median error in size was 7% for nuclei other than transition-metal guests' own, which passed our check, and 39% for those, which missed it: d³ and d⁵ ions were too small, and the d⁷ and d⁸ ions of Co, Ni and Cu too large."], "members": [{"member": "Be_Al, S = 3/2", "note": "another state is close; perhaps not the lowest state", "HSE06": 31.2, "DD-PBE0": 31.0, "r²SCAN": 37.8, "PBEsol": 25.2}, {"member": "Ca_Al, S = 3/2", "note": "another state is close", "HSE06": 31.1, "DD-PBE0": 30.8, "r²SCAN": 35.2, "PBEsol": 20.1}, {"member": "Ga_Al, S = 1", "note": "In PBEsol this coupling differs between the one k-point and a mesh by 12% of the larger.", "HSE06": 34.1, "DD-PBE0": 33.7, "r²SCAN": 35.6, "PBEsol": 19.7}, {"member": "Ge_Al, S = 1/2", "HSE06": 76.3, "DD-PBE0": 75.3, "r²SCAN": 83.4, "PBEsol": 48.4}, {"member": "H_i, S = 1/2", "HSE06": 60.8, "DD-PBE0": 59.8, "r²SCAN": 61.2, "PBEsol": 34.7}, {"member": "Hf_Al, S = 1/2", "HSE06": 75.2, "DD-PBE0": 74.3, "r²SCAN": 82.8, "PBEsol": 47.8}, {"member": "Mg_Al, S = 3/2", "note": "another state is close. In PBEsol this coupling differs between the one k-point and a mesh by 14% of the larger.", "HSE06": 25.9, "DD-PBE0": 25.6, "r²SCAN": 27.1, "PBEsol": 13.5}, {"member": "O_N, S = 1/2", "note": "In PBEsol this coupling differs between the one k-point and a mesh by 12% of the larger.", "HSE06": 65.6, "DD-PBE0": 64.6, "r²SCAN": 64.9, "PBEsol": 36.2}, {"member": "S_N, S = 1/2", "HSE06": 73.8, "DD-PBE0": 72.9, "r²SCAN": 77.2, "PBEsol": 43.4}, {"member": "Si_Al, S = 1/2", "HSE06": 76.8, "DD-PBE0": 76.0, "r²SCAN": 85.1, "PBEsol": 49.8}, {"member": "Ti_Al, S = 1/2", "HSE06": 75.2, "DD-PBE0": 74.3, "r²SCAN": 82.4, "PBEsol": 47.1}, {"member": "Y_Al, S = 1", "HSE06": 41.6, "DD-PBE0": 41.1, "r²SCAN": 43.5, "PBEsol": 26.0}, {"member": "Zn_Al, S = 3/2", "HSE06": 24.0, "DD-PBE0": 23.7, "r²SCAN": 26.5, "PBEsol": 15.9}, {"member": "Zr_Al, S = 1/2", "note": "a small coupling of Zr is rough", "HSE06": 75.2, "DD-PBE0": 74.2, "r²SCAN": 82.8, "PBEsol": 47.9}, {"member": "v_N, S = 1/2", "note": "In PBEsol this coupling differs between the one k-point and a mesh by 10% of the larger.", "HSE06": 8.34, "DD-PBE0": 8.3, "r²SCAN": 9.34, "PBEsol": 7.44}], "agreement": {"margin": 1.0, "all methods": {"on_each_member's_sign": {"agree": 15, "disagree": 0}, "on_each_pair's_order": {"agree": 93, "disagree": 2, "too_close_to_tell": 10}}, "DD-PBE0 against HSE06": {"on_each_member's_sign": {"agree": 15, "disagree": 0}, "on_each_pair's_order": {"agree": 98, "disagree": 0, "too_close_to_tell": 7}, "mean_difference": -0.636, "mean_absolute_difference_as_percent_of_the_mean_size": 1.2, "mean_absolute_difference_in_changes_between_members_as_percent_of_their_mean_size": 1.4}, "r²SCAN against HSE06": {"on_each_member's_sign": {"agree": 15, "disagree": 0}, "on_each_pair's_order": {"agree": 94, "disagree": 1, "too_close_to_tell": 10}, "mean_difference": 3.98, "mean_absolute_difference_as_percent_of_the_mean_size": 7.9, "mean_absolute_difference_in_changes_between_members_as_percent_of_their_mean_size": 13.2}, "PBEsol against HSE06": {"on_each_member's_sign": {"agree": 15, "disagree": 0}, "on_each_pair's_order": {"agree": 94, "disagree": 2, "too_close_to_tell": 9}, "mean_difference": -19.5, "mean_absolute_difference_as_percent_of_the_mean_size": 37.7, "mean_absolute_difference_in_changes_between_members_as_percent_of_their_mean_size": 41.1}}}]}